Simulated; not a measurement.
{"formula": "La7ReBr12", "space_group": "R-3", "property": "orbital make-up of the electronic states", "method": {"name": "r²SCAN+rVV10, with Löwdin's projections of the states", "program": "our DFT code", "known_error": "In our tests on 61 crystals, our DFT code and VASP agreed within 0.05 eV on a centre and 1 point on a share nine times in ten, but another choice of orbitals often changes a share by 10 to 60% of itself, and typically moves a centre by 0.1 eV, or by 0.3 for an early metal's d and 0.7 for a metal's p."}, "notes": ["Our DFT code projects the states on free atoms' orbitals, made orthogonal by Löwdin's method, and our own script averages over energy, so counts and shares are approximate.", "A shell's centre is the mean energy of the middle 80% of its filled states, over all its element's atoms, and its marks are the means around their 10% and 90% points. Its count includes its share of the bonds, so a formally empty shell has one too.", "Energies are from the Fermi level, and states are counted down to −12 eV, or −17 for La 5d and Br 4p. A shell may have gaps between its marks, so its centre is a mean and needn't be a level. Weight in a distant band can pull a mark far out, and the centre too.", "Densities of states are of both spins, and are converged to about 5%, except beside narrow peaks and in dips. Those at the Fermi level are averaged over about 0.1 eV, so beside a steep edge they take in its tail.", "The rest of the states lies in shells that aren't named, such as most elements' outer s, or in no orbital, as between the atoms. Most metals' empty p shells aren't projected on, so their neighbours' counts and shares take in part of that weight.", "The d shell of La is wide enough to take in part of the neighbours' states, so its weight in the filled states and at the Fermi level can be too high.", "The f shell of La is empty in the free atom, so its count is mixed in from other states, and its weight in the filled states and at the Fermi level depends much on the projection.", "These states are calculated without spin–orbit coupling, which would split Br 4p and Re 5d.", "The remaining notes are on the crystal's structure and ground state.", "Without a U, r²SCAN+rVV10 can turn an insulating oxide or halide with moments into a metal.", "r²SCAN+rVV10 can give a metal moments that are too large, or that the real one lacks, and can choose the wrong order."], "caution": "The crystal's structure or ground state is in some doubt; see the notes after the results.", "values": {"filled_shells": {"La 5d": {"electrons_per_atom": 1.8, "centre_eV": -3.47, "lower_mark_eV": -6.2, "upper_mark_eV": -0.5}, "La 4f": {"electrons_per_atom": 0.2, "centre_eV": -2.85, "lower_mark_eV": -5.3, "upper_mark_eV": -0.5}, "Re 5d": {"electrons_per_atom": 6.0, "centre_eV": -1.92, "lower_mark_eV": -2.6, "upper_mark_eV": -1.4}, "Br 4p": {"electrons_per_atom": 5.3, "centre_eV": -5.21, "lower_mark_eV": -5.9, "upper_mark_eV": -4.5}}, "states_at_the_fermi_level_per_eV_per_atom": 0.18, "mean_states_per_eV_per_atom_in_ranges_from_the_fermi_level": {"−1.5 to 0 eV": 0.25, "−0.3 to 0 eV": 0.042, "0 to 0.3 eV": 0.53, "0 to 1.5 eV": 1.47}, "shares_at_the_fermi_level_percent": {"La 5d": 75, "La 4f": 9, "Br 4p": 5, "Re 5d": 1, "the rest": 10}, "states_at_the_fermi_level_per_eV_per_atom_of_its_element": {"La 5d": 0.4, "La 4f": 0.048, "Re 5d": 0.02, "Br 4p": 0.015}}, "structure": {"cell": {"a": 15.384, "c": 42.064}, "sites": [["La", "6c", 0, 0, 0.1199], ["La", "6c", 0, 0, 0.3693], ["La", "18f", 0.0424, 0.166, 0.2114], ["La", "18f", 0.0431, 0.1663, 0.7108], ["La", "18f", 0.0439, 0.1669, 0.9617], ["La", "18f", 0.0444, 0.1678, 0.4614], ["Re", "3a", 0, 0, 0], ["Re", "3b", 0, 0, 0.5], ["Re", "6c", 0, 0, 0.2494], ["Br", "18f", 0.0206, 0.5838, 0.6666], ["Br", "18f", 0.0229, 0.585, 0.4161], ["Br", "18f", 0.0235, 0.5863, 0.9157], ["Br", "18f", 0.0239, 0.589, 0.1657], ["Br", "18f", 0.0455, 0.175, 0.837], ["Br", "18f", 0.0468, 0.1745, 0.5867], ["Br", "18f", 0.05, 0.1874, 0.085], ["Br", "18f", 0.0501, 0.1895, 0.3351]], "relaxed_in": "r²SCAN+rVV10", "starting_structure": "a guess, made by putting other elements into another crystal's structure, and relaxing or resizing it with learned potentials"}, "ground_state": {"method": "r²SCAN+rVV10", "program": "our DFT code", "energy_above_hull_meV_per_atom": 29, "magnetic_order": "ferrimagnetic", "kind_of_order_is_decided_in_this_method": false}, "notes_on_the_results": {"notes": ["Within 1.5 eV of the Fermi level the density of states, per eV and atom and averaged over about 0.1 eV, is highest (5.40) at the upper end of that range. Unaveraged, it is under 0.002, as in a gap or a very light band, from about −1.32 to −0.82 eV.", "The remaining notes are on the crystal's structure and ground state.", "The crystal's relaxation began in space group R-3 with 20 atoms in the primitive cell, and didn't keep that symmetry.", "The magnetic order is undecided, since the lowest states are too close to rank with confidence.", "The La ions lie on a symmetry axis and, by a rough count from the net moment, may have their d level partly filled, and no run started from a Jahn–Teller distortion that alternates from ion to ion. So r²SCAN+rVV10 could have missed a gap that needs such a distortion, or an order of the orbitals or charges."]}, "run_times": {"this_property": ["Our DFT code, r²SCAN+rVV10 single point with density of states (80 atoms, 4×4×4 k-mesh, 6×6×6 k-mesh for the density of states, spin-polarised): 54 min on 32 vCPUs (Intel Xeon)."]}}